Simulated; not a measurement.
{"property": "local vibrational modes of a defect", "host": "monoclinic HfO₂", "formula": "HfO2", "defect": "C on a site of O paired with Y on a site of Hf", "symbol": "C_O–Y_Hf", "charge": "+2", "space_group_of_the_host": "P2_1/c", "series": ["Local modes of C on a site of O paired with another defect, in monoclinic HfO₂", "Local modes of C_O–Y_Hf in monoclinic HfO₂, by charge", "Local modes of C_O–Y_Hf(+2) across hosts"], "method": "Every value is calculated by DFT, and not measured, in the plane-wave PAW program VASP 6.6.1, and is in the meta-GGA r²SCAN unless it's under another method's name. The cell has 96 sites, on the lattice of r²SCAN in our DFT code, with one mean-value k-point, a cutoff of 500 eV and the PAW files C_GW_new, Hf_sv_GW, O_GW_new and Y_sv. Its charge has a uniform background, and its forces no correction for that. Each run began with a rough one in PBEsol, from neutral atoms, whose mismatch in charge can set off a BRMIX warning there. The form and spin that it starts from were the lowest at this charge in HSE06, in a search of many sites, shapes and spins in our DFT code, on an earlier build, in which this charge is stable for some Fermi levels. That leaves out states whose carrier spreads into the host's bands. Such a search misses a lower form in about 4% of cases. r²SCAN relaxed that start, and moved the light atom (C#1) by ±0.02 Å along three axes. The other force constants began as the perfect supercell's in r²SCAN, with guessed springs for new bonds. Those that a local mode needs were then calculated, by further moves along it, until at least 95% of it lay along calculated moves. That analysis is by our own code. To compare methods, the screened hybrid HSE06 and the GGAs PBEsol and RPBE were each set to relax the defect in that cell, and to move it there along the highest of those modes, up to three (only the highest of a degenerate set), allowing for a small change in their shape. All keep that one lattice. Each method's own would change its values. There is no dispersion term, spin–orbit coupling, temperature or zero-point expansion of the lattice.", "lab_check": "For modes of heavier atoms, r²SCAN passed a check against 45 measured lines in semiconductors, with none in an oxide. It found no mode for one. Its harmonic values of the rest were 2.0% off on average and 9% at worst, and its changes between defects in one host were 8% off, with the right sign in 269 of the 270 that were over 3%. HSE06 was about 2% off, and PBEsol and RPBE 3 to 4% too low. Over both H and heavier atoms, 45 isotope shifts were 4.6% off. Most of the measured lines were read in abstracts, reviews and tables, and no mode in a gap of the host's bands was among them.", "known_error": "In 95 defects in oxides, nitrides and other crystals with wide gaps, a cell of about twice this size changed local modes by 0.5% on average and 2.6% at most, but for one that relaxed otherwise. A 2×2×2 k-mesh changed those of about 120 defects by 0.2% on average and 3% at most. Harder PAW files at 950 eV changed 115 defects' modes by 0.5% on average and 7% at most. Moving every atom changed three defects' by at most 0.2%. A mode near a band's edge can count as local in one cell and not in another, and one can be missed if it's weakly localised, above all in a gap, or if it lies mostly on a displaced neighbour. Under 1,000 cm⁻¹ HSE06's values, which come from its forces, are now and then rough. ", "definitions": "A local mode here lies outside the perfect crystal's phonon bands (over 1% above their top, or in a gap and 2.5% clear of them), and has at least 30% of its kinetic energy on the light atoms and their neighbours. The defect's other atoms may have modes of their own, which are given apart, and only where they were calculated and lie over 2% above the bands. The point group is that of the atoms within about 3 Å of the defect, to 0.05 Å. Modes that it makes degenerate are given as one, at their mean, since the cell's shape and its k-points can split them, and can lower the point group too. Wavenumbers are harmonic unless they're called anharmonic, and are for each element's commonest isotope. Whether a mode shows in infrared absorption or Raman scattering isn't calculated. A light atom's force constants and own wavenumbers are with every other atom held, along its three principal axes, and aren't lines of a spectrum. Its quartiles are those of the wavenumbers among which its kinetic energy along that axis is shared once all atoms move. Inside the host's bands these are rough, since they rest mostly on the perfect crystal's force constants, and are no sharp lines. A small v is a vacancy.", "structure_in_r²SCAN": {"shape": "One O lies between the sites, with 1 C at 1.37 Å, 1 Hf at 2.13 Å, 1 Y at 2.30 Å and 3 O at 2.35 to 2.63 Å. One C lies between the sites, with 2 O at 1.37 to 1.43 Å, 2 Hf at 2.30 to 2.52 Å and 1 Y at 2.65 Å. One Y lies on a 7-fold site of Hf, with 6 O at 2.14 to 2.30 Å and 1 C at 2.65 Å. A 3-fold site of O is empty, 1.00 Å from the O, 2.32 Å from the C and 2.15 Å from the Y. A 3-fold site of O is empty, 2.06 Å from the O, 1.08 Å from the C and 2.19 Å from the Y. The two empty sites are 2.79 Å apart.", "point_group": "C1", "atoms_Å": {"C#1": "0.000 0.000 0.000", "O#2": "-0.001 -0.209 -1.356", "O#3": "0.195 -1.185 0.774", "Hf#4": "-1.947 -0.629 1.044", "Hf#5": "1.373 2.035 0.573", "Y#6": "-1.280 1.681 -1.606"}, "largest_force_left_eV/Å": 0.005}, "electrons_in_r²SCAN": {"net_spin_μB": 1, "moments_in_the_atoms'_spheres_μB": {"C#1": 0.35, "O#2": 0.1, "O#3": 0.06, "Hf#4": 0.13, "Hf#5": 0.07}, "least_gap_within_one_spin_at_the_k_point_eV": 2.96, "energies_of_other_net_spins_above_it_unrelaxed_eV": {"3 μB": 4.62}}, "top_of_the_host's_phonon_bands_in_r²SCAN": "820 cm⁻¹, from the force constants of a perfect cell of 144 sites. Those lack the long-range field of the longest longitudinal optical waves, which may lie higher, or in a gap. Without that field a gap among the optical bands can also close, and a mode in it then isn't listed.", "local_modes": [{"r²SCAN_wavenumber_cm⁻¹": 1076, "degeneracy": 1, "lies": "31% above the host's phonon bands", "motion": "It mainly stretches O#2–C#1.", "shares_of_its_kinetic_energy": {"C#1": 0.61, "O#2": 0.34, "O#3": 0.04}, "moves_for_a_longest_of_1": {"C#1": "-0.20 0.50 0.84", "O#2": "0.09 -0.23 -0.60", "O#3": "0.06 -0.21 0.01"}, "changes_of_bonds_with_those_moves": {"C#1–O#2": 1.54, "C#1–O#3": 0.17, "C#1–Hf#4": -0.43, "C#1–Hf#5": -0.49, "C#1–Y#6": 0.1}, "isotopes_in_r²SCAN": [{"change": "¹³C in place of ¹²C at C#1", "wavenumber_cm⁻¹": 1051, "shift_cm⁻¹": -25.5}, {"change": "¹⁸O in place of ¹⁶O at O#2", "wavenumber_cm⁻¹": 1056, "shift_cm⁻¹": -20.3}], "by_method_cm⁻¹": {"r²SCAN": 1076, "HSE06": 1126, "PBEsol": 1077, "RPBE": 1055}, "methods'_range_as_%_of_their_mean": 6.6}, {"r²SCAN_wavenumber_cm⁻¹": 897, "degeneracy": 1, "lies": "9% above the host's phonon bands", "motion": "It mainly stretches O#3–C#1.", "shares_of_its_kinetic_energy": {"C#1": 0.62, "O#3": 0.28, "O#2": 0.03}, "moves_for_a_longest_of_1": {"C#1": "-0.16 0.80 -0.58", "O#2": "0.06 -0.08 0.16", "O#3": "0.20 -0.53 0.16"}, "changes_of_bonds_with_those_moves": {"C#1–O#2": -0.59, "C#1–O#3": 1.55, "C#1–Hf#4": 0.35, "C#1–Hf#5": -0.43, "C#1–Y#6": -0.95}, "isotopes_in_r²SCAN": [{"change": "¹³C in place of ¹²C at C#1", "wavenumber_cm⁻¹": 876, "shift_cm⁻¹": -21.5}, {"change": "¹⁸O in place of ¹⁶O at O#3", "wavenumber_cm⁻¹": 883, "shift_cm⁻¹": -14.2}], "by_method_cm⁻¹": {"r²SCAN": 897, "HSE06": 965, "PBEsol": 914, "RPBE": 898}, "methods'_range_as_%_of_their_mean": 7.4}], "light_atoms_in_r²SCAN": [{"atom": "C#1", "neighbours_Å": {"O#2": 1.372, "O#3": 1.429, "Hf#4": 2.297, "Hf#5": 2.521, "Y#6": 2.654}, "principal_axes": [{"axis": "-0.24 0.42 0.88", "force_constant_eV/Å²": 34.3, "own_wavenumber_cm⁻¹": 881, "quartiles_cm⁻¹": [470, 1080, 1080]}, {"axis": "-0.23 0.85 -0.47", "force_constant_eV/Å²": 25.0, "own_wavenumber_cm⁻¹": 752, "quartiles_cm⁻¹": [370, 900, 900]}, {"axis": "0.94 0.31 0.11", "force_constant_eV/Å²": 9.69, "own_wavenumber_cm⁻¹": 469, "quartiles_cm⁻¹": [380, 480, 520]}]}], "bonds_by_method_Å": {"C#1–O#2": {"r²SCAN": 1.372, "HSE06": 1.363, "PBEsol": 1.368, "RPBE": 1.379}}, "host_crystal": {"primitive_cell_Å": ["5.1136 0.0000 -0.0068", "0.0000 5.1816 0.0000", "-0.8647 0.0000 5.2237"], "supercell_matrices": {"96 sites": [[0, 0, -2], [2, 0, 1], [-1, -2, 0]]}}, "run_times": ["r²SCAN relaxation, force constants and local modes, in VASP, in the small cell (96 atoms): 3,071 s on 32 vCPUs (AMD EPYC).", "HSE06 relaxation and displacements, in VASP, in the small cell (96 atoms): 14,192 s on 32 vCPUs (Intel Xeon).", "PBEsol relaxation and displacements, in VASP, in the small cell (96 atoms): 1,181 s on 32 vCPUs (AMD EPYC).", "RPBE relaxation and displacements, in VASP, in the small cell (96 atoms): 1,590 s on 32 vCPUs (Intel Xeon).", "r²SCAN single point at another spin, in VASP, in the small cell (96 atoms): 318 s on 32 vCPUs (AMD EPYC)."]}